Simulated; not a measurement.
{"formula": "Y6NiRu5", "space_group": "Immm", "property": "magnetic ground state among collinear orders", "method": {"name": "r²SCAN", "program": "dft", "known_error": "On metals of V to Ni other than oxides and halides in our tests, it told rightly whether a magnet has a net moment or is an antiferromagnet in 82 of 96, made strong magnets' net moments 14% too large on average, and gave moments to 13 of 22 that have no magnetic order. Its competing phases and elements may have used any of our builds. Put on one zero, their energies agreed within 0.13 meV per atom in nine of ten, but about one magnetic run in fifty ended in another state."}, "notes": ["The moments are spins alone, and a site's is that within a sphere whose radius is about 0.4 of its atom's shortest bond.", "A label such as Ru1 counts that element's sites, in the structure's order.", "Plain r²SCAN's moments in the antiferromagnetic metals that we tested were about right where the measured ones are large, but 1 to 2 μB too high where those are about 2 μB or less. Plain r²SCAN also gives moments, small or large, to many metals that have no magnetic order."], "values": {"magnetic_order": "antiferromagnetic", "kind_of_order_is_decided_in_this_method": false, "net_moment_μB_per_formula_unit": 0.0, "site_moments_μB": {"Ni": [0.29, -0.29], "Ru1": [0.12, -0.12], "Ru2": [0.06, -0.06]}}, "structure": {"cell": {"a": 4.797, "b": 6.778, "c": 14.363}, "sites": [["Y", "4g", 0, 0.2517, 0], ["Y", "8l", 0, 0.2489, 0.3326], ["Ni", "2b", 0, 0.5, 0.5], ["Ru", "2c", 0.5, 0.5, 0], ["Ru", "4i", 0, 0, 0.1661], ["Ru", "4j", 0.5, 0, 0.3344]], "relaxed_in": "r²SCAN", "starting_structure": "a guess, made by putting other elements into a known structure and scaling its cell"}, "ground_state": {"method": "r²SCAN", "program": "dft", "energy_above_hull_meV_per_atom": 22}, "notes_on_the_results": {"notes": ["The magnetic order is undecided, since the lowest states are too close to rank with confidence. The values are for one of them. Spins are parallel out to 6.78 Å, and opposed in 2/3 of the Ni–Ni pairs at 8.30 Å and in none at 9.59 Å. The spins form alternating (001) layers, 7.2 Å apart. Only some starts reach its moments, and DFT often gives such a metal moments that the real one lacks, so this one's may not be real.", "This is the lowest state found from seven collinear starts. With the full k-points, and relaxed only where that promised a gain, this state lies 2.3 meV per Ni below the state without moments. Relaxing this order promised next to no gain, so its structure is the one to which the parallel start relaxed."]}}